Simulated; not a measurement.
{"series": "Adsorption of SiH2Cl2 on Ru(0001)", "what_changes": "how the surface is ended", "about": "These values are gathered from the members' own records, and the series may have further members that aren't given here. A pair of members is compared in the methods that have both. The methods disagree on it if two put it in opposite orders, each by more than any stated margin, and it's otherwise too close to tell if one is within that margin. Signs are counted likewise. A percentage is null where the mean size is within the margin. Agreement between methods doesn't show that they're right.", "quantities": [{"quantity": "adsorption energy, in eV", "methods_and_checks": ["Plane-wave PAW DFT, with one adsorbate in a periodic slab's cell. A learned potential proposed the poses, r²SCAN+rVV10 relaxed the best, and the other functionals took its lowest structure, which they relaxed again on metals and left as it was elsewhere, so another form may be lower in them. Each value is for the lowest structure found in which the adsorbate stays whole, counted from the clean slab and the free adsorbate, and is negative for binding. A member that reacted in every start, or in effect in its lowest structure, is missing. Reactions weren't searched for and no barrier was calculated, so a member with no remark on a lower product may be only metastable too. Members can also differ in their cell, as each one's coverage shows, and unlike surfaces in their slab's thickness and in how fully they're ended."], "members": [{"member": "Ru(0001), with a full layer of H in fcc hollows", "note": "1.0 per nm²; no bond to the surface; its class is unchecked against measurements", "r²SCAN+rVV10": -0.38, "rev-vdW-DF2": -0.32, "vdW-DF2": -0.32}, {"member": "Ru(0001), with a quarter layer of O in hcp hollows (2×2)", "note": "1.0 per nm²; Cl bonded to the surface's Ru at 2.56 Å; the search also met a lower product of a reaction, at -2.71 eV in r²SCAN+rVV10; its class is unchecked against measurements", "r²SCAN+rVV10": -0.83, "rev-vdW-DF2": -0.69, "vdW-DF2": -0.47}], "agreement": {"margin": 0.05, "all methods": {"on_each_member's_sign": {"agree": 2, "disagree": 0}, "on_each_pair's_order": {"agree": 1, "disagree": 0}}, "rev-vdW-DF2 against r²SCAN+rVV10": {"on_each_member's_sign": {"agree": 2, "disagree": 0}, "on_each_pair's_order": {"agree": 1, "disagree": 0}, "mean_difference": 0.1, "mean_absolute_difference_as_percent_of_the_mean_size": 16.5, "mean_absolute_difference_in_changes_between_members_as_percent_of_their_mean_size": 17.8}, "vdW-DF2 against r²SCAN+rVV10": {"on_each_member's_sign": {"agree": 2, "disagree": 0}, "on_each_pair's_order": {"agree": 1, "disagree": 0}, "mean_difference": 0.21, "mean_absolute_difference_as_percent_of_the_mean_size": 34.7, "mean_absolute_difference_in_changes_between_members_as_percent_of_their_mean_size": 66.7}}}]}